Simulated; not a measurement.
{"series": "Vacancies, alone or with a guest, diffusing along the (111) twin boundary of NiSi (MnP type)", "what_changes": "the moving element", "about": "These values are gathered from the members' own records, and the series may have further members that aren't given here. A pair of members is compared in the methods that have both. The methods disagree on it if two put it in opposite orders, each by more than any stated margin, and it's otherwise too close to tell if one is within that margin. Signs are counted likewise. A percentage is null where the mean size is within the margin. Agreement between methods doesn't show that they're right.", "quantities": [{"quantity": "migration barrier in the easiest direction, in eV", "methods_and_checks": ["r²SCAN forms and saddles in the DFT code, from a learned potential's search, with the other methods as single points on those structures, scaled to their own lattices. They're at 0 K, with one defect in a small periodic cell. Each migration barrier counts from the lowest state in its own cell, so a boundary that binds the mover can have a higher one than the crystal and still carry more. A migration barrier leaves out the cost of forming the defect. Antisites weren't sought beside a guest, while one of the host's own defects stands for any small group that was found with that atom less or more. Too few measurements could be compared to pass or fail our migration barriers in conducting compounds. The mean error of r²SCAN was 1.56 eV for 3 loosely measured activation energies of guests in films of TiN (205% of their size, with all of ours too high). Such measurements disagree widely, and a film may have open gaps between its grains."], "members": [{"member": "B in place of Si, with one Si vacancy", "note": "At the boundary a lone Si vacancy's lowest route passes through antisites in r²SCAN. Those weren't sought systematically beside the guest, so the guest's barrier may be too high, and its values don't compare with that vacancy's.", "r²SCAN": 1.81, "PBEsol": 2.17, "RPBE": 1.63}, {"member": "C in place of Si, with one Si vacancy", "note": "For C in place of Si, with one Si vacancy, at the boundary: its route along [1-10] passes a form with an atom on another element's site, and such routes weren't sought systematically. At the boundary a lone Si vacancy's lowest route passes through antisites in r²SCAN. Those weren't sought systematically beside the guest, so the guest's barrier may be too high, and its values don't compare with that vacancy's.", "r²SCAN": 1.94, "PBEsol": 2.18, "RPBE": 1.7}, {"member": "Al in place of Ni, with one Ni vacancy", "note": "At the boundary a lone Ni vacancy's lowest route passes through antisites in r²SCAN. Those weren't sought systematically beside the guest, so the guest's barrier may be too high, and its values don't compare with that vacancy's.", "r²SCAN": 2.38, "PBEsol": 2.62, "RPBE": 2.28}, {"member": "Al in place of Si, with one Si vacancy", "note": "At the boundary a lone Si vacancy's lowest route passes through antisites in r²SCAN. Those weren't sought systematically beside the guest, so the guest's barrier may be too high, and its values don't compare with that vacancy's.", "r²SCAN": 2.33, "PBEsol": 2.46, "RPBE": 2.08}, {"member": "the Si vacancy", "r²SCAN": 1.52, "PBEsol": 1.65, "RPBE": 1.36}, {"member": "P in place of Ni, with one Ni vacancy", "note": "At the boundary its lowest form is P on Si and an empty site of Ni, which in r²SCAN is 0.03 eV under the lowest listed one with no antisite. In the perfect crystal its lowest form is P on Si, Si on Ni and an empty site of Ni, which in r²SCAN is 0.53 eV under the lowest listed one with no antisite. For P in place of Ni, with one Ni vacancy, at the boundary: its lowest form has an atom on another element's site, and might come apart. Such forms weren't sought systematically, so other cells may have one that was missed. The relaxed hops of its routes don't pass that form, so its barriers assume equilibrium between the forms, and leaving it may take more. For P in place of Ni, with one Ni vacancy, at the boundary: its route along [1-10] passes a form with an atom on another element's site, and such routes weren't sought systematically. At the boundary a lone Ni vacancy's lowest route passes through antisites in r²SCAN. Those weren't sought systematically beside the guest, so the guest's barrier may be too high, and its values don't compare with that vacancy's.", "r²SCAN": 1.87, "PBEsol": 1.99, "RPBE": 1.62}, {"member": "P in place of Si, with one Si vacancy", "note": "At the boundary a lone Si vacancy's lowest route passes through antisites in r²SCAN. Those weren't sought systematically beside the guest, so the guest's barrier may be too high, and its values don't compare with that vacancy's.", "r²SCAN": 1.99, "PBEsol": 2.39, "RPBE": 1.88}, {"member": "S in place of Ni, with one Ni vacancy", "note": "At the boundary a lone Ni vacancy's lowest route passes through antisites in r²SCAN. Those weren't sought systematically beside the guest, so the guest's barrier may be too high, and its values don't compare with that vacancy's.", "r²SCAN": 2.45, "PBEsol": 2.59, "RPBE": 2.24}, {"member": "S in place of Si, with one Si vacancy", "note": "At the boundary a lone Si vacancy's lowest route passes through antisites in r²SCAN. Those weren't sought systematically beside the guest, so the guest's barrier may be too high, and its values don't compare with that vacancy's.", "r²SCAN": 2.58, "PBEsol": 2.62, "RPBE": 2.36}, {"member": "Cl in place of Ni, with one Ni vacancy", "note": "In the perfect crystal its lowest form is Cl on Si, Si on Ni and an empty site of Ni, which in r²SCAN is 0.01 eV under the lowest listed one with no antisite. For Cl in place of Ni, with one Ni vacancy, at the boundary: its route along [1-10] passes a form with an atom on another element's site, and such routes weren't sought systematically. For Cl in place of Ni, with one Ni vacancy, at the boundary: its highest hop along [1-10] moves 4 atoms at once, by 9.1 Å in all, in a cell only 10.1 Å wide, so its barrier may depend on that width. At the boundary a lone Ni vacancy's lowest route passes through antisites in r²SCAN. Those weren't sought systematically beside the guest, so the guest's barrier may be too high, and its values don't compare with that vacancy's.", "r²SCAN": 2.71, "PBEsol": 2.35, "RPBE": 2.33}, {"member": "Cl in place of Si, with one Si vacancy", "note": "At the boundary a lone Si vacancy's lowest route passes through antisites in r²SCAN. Those weren't sought systematically beside the guest, so the guest's barrier may be too high, and its values don't compare with that vacancy's.", "r²SCAN": 2.95, "PBEsol": 3.03, "RPBE": 2.59}, {"member": "the Ni vacancy", "r²SCAN": 1.76, "PBEsol": 1.81, "RPBE": 1.58}, {"member": "Cu in place of Ni, with one Ni vacancy", "note": "At the boundary a lone Ni vacancy's lowest route passes through antisites in r²SCAN. Those weren't sought systematically beside the guest, so the guest's barrier may be too high, and its values don't compare with that vacancy's.", "r²SCAN": 2.06, "PBEsol": 2.04, "RPBE": 1.86}, {"member": "As in place of Si, with one Si vacancy", "note": "At the boundary a lone Si vacancy's lowest route passes through antisites in r²SCAN. Those weren't sought systematically beside the guest, so the guest's barrier may be too high, and its values don't compare with that vacancy's.", "r²SCAN": 2.29, "PBEsol": 2.26, "RPBE": 2.07}, {"member": "Sb in place of Si, with one Si vacancy", "note": "At the boundary a lone Si vacancy's lowest route passes through antisites in r²SCAN. Those weren't sought systematically beside the guest, so the guest's barrier may be too high, and its values don't compare with that vacancy's.", "r²SCAN": 3.24, "PBEsol": 3.32, "RPBE": 2.96}], "agreement": {"margin": 0.05, "all methods": {"on_each_member's_sign": {"agree": 15, "disagree": 0}, "on_each_pair's_order": {"agree": 85, "disagree": 9, "too_close_to_tell": 11}}, "PBEsol against r²SCAN": {"on_each_member's_sign": {"agree": 15, "disagree": 0}, "on_each_pair's_order": {"agree": 86, "disagree": 9, "too_close_to_tell": 10}, "mean_difference": 0.107, "mean_absolute_difference_as_percent_of_the_mean_size": 7.1, "mean_absolute_difference_in_changes_between_members_as_percent_of_their_mean_size": 35.0}, "RPBE against r²SCAN": {"on_each_member's_sign": {"agree": 15, "disagree": 0}, "on_each_pair's_order": {"agree": 95, "disagree": 0, "too_close_to_tell": 10}, "mean_difference": -0.223, "mean_absolute_difference_as_percent_of_the_mean_size": 9.9, "mean_absolute_difference_in_changes_between_members_as_percent_of_their_mean_size": 15.9}}}, {"quantity": "segregation energy of the lowest state, in eV (negative where it's bound)", "methods_and_checks": ["r²SCAN forms and saddles in the DFT code, from a learned potential's search, with the other methods as single points on those structures, scaled to their own lattices. They're at 0 K, with one defect in a small periodic cell. Each migration barrier counts from the lowest state in its own cell, so a boundary that binds the mover can have a higher one than the crystal and still carry more. A migration barrier leaves out the cost of forming the defect. Antisites weren't sought beside a guest, while one of the host's own defects stands for any small group that was found with that atom less or more. Too few measurements could be compared to pass or fail our migration barriers in conducting compounds. The mean error of r²SCAN was 1.56 eV for 3 loosely measured activation energies of guests in films of TiN (205% of their size, with all of ours too high). Such measurements disagree widely, and a film may have open gaps between its grains. "], "members": [{"member": "B in place of Si, with one Si vacancy", "note": "At the boundary a lone Si vacancy's lowest route passes through antisites in r²SCAN. Those weren't sought systematically beside the guest, so the guest's barrier may be too high, and its values don't compare with that vacancy's.", "r²SCAN": -0.71, "PBEsol": -1.11, "RPBE": -0.73}, {"member": "C in place of Si, with one Si vacancy", "note": "For C in place of Si, with one Si vacancy, at the boundary: its route along [1-10] passes a form with an atom on another element's site, and such routes weren't sought systematically. At the boundary a lone Si vacancy's lowest route passes through antisites in r²SCAN. Those weren't sought systematically beside the guest, so the guest's barrier may be too high, and its values don't compare with that vacancy's.", "r²SCAN": -1.16, "PBEsol": -1.53, "RPBE": -1.11}, {"member": "Al in place of Ni, with one Ni vacancy", "note": "For Al in place of Ni, with one Ni vacancy, in the perfect crystal: its route in any direction passes a form with an atom on another element's site, and such routes weren't sought systematically. At the boundary a lone Ni vacancy's lowest route passes through antisites in r²SCAN. Those weren't sought systematically beside the guest, so the guest's barrier may be too high, and its values don't compare with that vacancy's.", "r²SCAN": -1.42, "PBEsol": -1.52, "RPBE": -1.24}, {"member": "Al in place of Si, with one Si vacancy", "note": "At the boundary a lone Si vacancy's lowest route passes through antisites in r²SCAN. Those weren't sought systematically beside the guest, so the guest's barrier may be too high, and its values don't compare with that vacancy's.", "r²SCAN": -0.73, "PBEsol": -1.07, "RPBE": -0.74}, {"member": "the Si vacancy", "r²SCAN": -0.2, "PBEsol": -0.55, "RPBE": -0.25}, {"member": "P in place of Ni, with one Ni vacancy", "note": "At the boundary its lowest form is P on Si and an empty site of Ni, which in r²SCAN is 0.03 eV under the lowest listed one with no antisite. In the perfect crystal its lowest form is P on Si, Si on Ni and an empty site of Ni, which in r²SCAN is 0.53 eV under the lowest listed one with no antisite. For P in place of Ni, with one Ni vacancy, at the boundary: its lowest form has an atom on another element's site, and might come apart. Such forms weren't sought systematically, so other cells may have one that was missed. The relaxed hops of its routes don't pass that form, so its barriers assume equilibrium between the forms, and leaving it may take more. For P in place of Ni, with one Ni vacancy, at the boundary: its route along [1-10] passes a form with an atom on another element's site, and such routes weren't sought systematically. For P in place of Ni, with one Ni vacancy, in the perfect crystal: its lowest form has an atom on another element's site, and might come apart. Such forms weren't sought systematically, so other cells may have one that was missed. In r²SCAN, at the relaxations' settings, it lies 0.52 eV under the lowest relaxed form with none, from which its barriers would be that much lower. Its routes don't pass that form, so its barriers assume equilibrium between the forms, and leaving it may take more. At the boundary a lone Ni vacancy's lowest route passes through antisites in r²SCAN. Those weren't sought systematically beside the guest, so the guest's barrier may be too high, and its values don't compare with that vacancy's.", "r²SCAN": -1.24, "PBEsol": -1.35, "RPBE": -1.12}, {"member": "P in place of Si, with one Si vacancy", "note": "At the boundary a lone Si vacancy's lowest route passes through antisites in r²SCAN. Those weren't sought systematically beside the guest, so the guest's barrier may be too high, and its values don't compare with that vacancy's.", "r²SCAN": -0.42, "PBEsol": -0.77, "RPBE": -0.43}, {"member": "S in place of Ni, with one Ni vacancy", "note": "At the boundary a lone Ni vacancy's lowest route passes through antisites in r²SCAN. Those weren't sought systematically beside the guest, so the guest's barrier may be too high, and its values don't compare with that vacancy's.", "r²SCAN": -1.22, "PBEsol": -1.37, "RPBE": -1.09}, {"member": "S in place of Si, with one Si vacancy", "note": "At the boundary a lone Si vacancy's lowest route passes through antisites in r²SCAN. Those weren't sought systematically beside the guest, so the guest's barrier may be too high, and its values don't compare with that vacancy's.", "r²SCAN": -1.14, "PBEsol": -1.15, "RPBE": -1.03}, {"member": "Cl in place of Ni, with one Ni vacancy", "note": "In the perfect crystal its lowest form is Cl on Si, Si on Ni and an empty site of Ni, which in r²SCAN is 0.01 eV under the lowest listed one with no antisite. For Cl in place of Ni, with one Ni vacancy, at the boundary: its route along [1-10] passes a form with an atom on another element's site, and such routes weren't sought systematically. For Cl in place of Ni, with one Ni vacancy, at the boundary: its highest hop along [1-10] moves 4 atoms at once, by 9.1 Å in all, in a cell only 10.1 Å wide, so its barrier may depend on that width. For Cl in place of Ni, with one Ni vacancy, in the perfect crystal: its lowest form has an atom on another element's site, and might come apart. Such forms weren't sought systematically, so other cells may have one that was missed. The relaxed hops of its routes don't pass that form, so its barriers assume equilibrium between the forms, and leaving it may take more. At the boundary a lone Ni vacancy's lowest route passes through antisites in r²SCAN. Those weren't sought systematically beside the guest, so the guest's barrier may be too high, and its values don't compare with that vacancy's.", "r²SCAN": -1.74, "PBEsol": -1.59, "RPBE": -1.51}, {"member": "Cl in place of Si, with one Si vacancy", "note": "At the boundary a lone Si vacancy's lowest route passes through antisites in r²SCAN. Those weren't sought systematically beside the guest, so the guest's barrier may be too high, and its values don't compare with that vacancy's.", "r²SCAN": -1.74, "PBEsol": -1.68, "RPBE": -1.53}, {"member": "the Ni vacancy", "r²SCAN": -0.32, "PBEsol": -0.36, "RPBE": -0.29}, {"member": "Cu in place of Ni, with one Ni vacancy", "note": "At the boundary a lone Ni vacancy's lowest route passes through antisites in r²SCAN. Those weren't sought systematically beside the guest, so the guest's barrier may be too high, and its values don't compare with that vacancy's.", "r²SCAN": -0.77, "PBEsol": -0.79, "RPBE": -0.68}, {"member": "As in place of Si, with one Si vacancy", "note": "At the boundary a lone Si vacancy's lowest route passes through antisites in r²SCAN. Those weren't sought systematically beside the guest, so the guest's barrier may be too high, and its values don't compare with that vacancy's.", "r²SCAN": -0.64, "PBEsol": -0.96, "RPBE": -0.69}, {"member": "Sb in place of Si, with one Si vacancy", "note": "At the boundary a lone Si vacancy's lowest route passes through antisites in r²SCAN. Those weren't sought systematically beside the guest, so the guest's barrier may be too high, and its values don't compare with that vacancy's.", "r²SCAN": -1.72, "PBEsol": -1.99, "RPBE": -1.64}], "agreement": {"margin": 0.05, "all methods": {"on_each_member's_sign": {"agree": 15, "disagree": 0}, "on_each_pair's_order": {"agree": 88, "disagree": 5, "too_close_to_tell": 12}}, "PBEsol against r²SCAN": {"on_each_member's_sign": {"agree": 15, "disagree": 0}, "on_each_pair's_order": {"agree": 90, "disagree": 5, "too_close_to_tell": 10}, "mean_difference": -0.175, "mean_absolute_difference_as_percent_of_the_mean_size": 20.0, "mean_absolute_difference_in_changes_between_members_as_percent_of_their_mean_size": 34.3}, "RPBE against r²SCAN": {"on_each_member's_sign": {"agree": 15, "disagree": 0}, "on_each_pair's_order": {"agree": 91, "disagree": 0, "too_close_to_tell": 14}, "mean_difference": 0.0727, "mean_absolute_difference_as_percent_of_the_mean_size": 9.0, "mean_absolute_difference_in_changes_between_members_as_percent_of_their_mean_size": 17.8}}}, {"quantity": "migration barrier in the easiest direction less the perfect crystal's, in eV", "methods_and_checks": ["r²SCAN forms and saddles in the DFT code, from a learned potential's search, with the other methods as single points on those structures, scaled to their own lattices. They're at 0 K, with one defect in a small periodic cell. Each migration barrier counts from the lowest state in its own cell, so a boundary that binds the mover can have a higher one than the crystal and still carry more. A migration barrier leaves out the cost of forming the defect. Antisites weren't sought beside a guest, while one of the host's own defects stands for any small group that was found with that atom less or more. Too few measurements could be compared to pass or fail our migration barriers in conducting compounds. The mean error of r²SCAN was 1.56 eV for 3 loosely measured activation energies of guests in films of TiN (205% of their size, with all of ours too high). Such measurements disagree widely, and a film may have open gaps between its grains."], "members": [{"member": "B in place of Si, with one Si vacancy", "note": "At the boundary a lone Si vacancy's lowest route passes through antisites in r²SCAN. Those weren't sought systematically beside the guest, so the guest's barrier may be too high, and its values don't compare with that vacancy's.", "r²SCAN": 0.94, "PBEsol": 1.25, "RPBE": 0.86}, {"member": "C in place of Si, with one Si vacancy", "note": "For C in place of Si, with one Si vacancy, at the boundary: its route along [1-10] passes a form with an atom on another element's site, and such routes weren't sought systematically. At the boundary a lone Si vacancy's lowest route passes through antisites in r²SCAN. Those weren't sought systematically beside the guest, so the guest's barrier may be too high, and its values don't compare with that vacancy's.", "r²SCAN": 1.1, "PBEsol": 1.27, "RPBE": 0.94}, {"member": "Al in place of Ni, with one Ni vacancy", "note": "For Al in place of Ni, with one Ni vacancy, in the perfect crystal: its route in any direction passes a form with an atom on another element's site, and such routes weren't sought systematically. At the boundary a lone Ni vacancy's lowest route passes through antisites in r²SCAN. Those weren't sought systematically beside the guest, so the guest's barrier may be too high, and its values don't compare with that vacancy's.", "r²SCAN": 0.15, "PBEsol": 0.44, "RPBE": 0.33}, {"member": "Al in place of Si, with one Si vacancy", "note": "At the boundary a lone Si vacancy's lowest route passes through antisites in r²SCAN. Those weren't sought systematically beside the guest, so the guest's barrier may be too high, and its values don't compare with that vacancy's.", "r²SCAN": 0.89, "PBEsol": 0.93, "RPBE": 0.74}, {"member": "the Si vacancy", "r²SCAN": 0.56, "PBEsol": 0.7, "RPBE": 0.48}, {"member": "P in place of Ni, with one Ni vacancy", "note": "At the boundary its lowest form is P on Si and an empty site of Ni, which in r²SCAN is 0.03 eV under the lowest listed one with no antisite. In the perfect crystal its lowest form is P on Si, Si on Ni and an empty site of Ni, which in r²SCAN is 0.53 eV under the lowest listed one with no antisite. For P in place of Ni, with one Ni vacancy, at the boundary: its lowest form has an atom on another element's site, and might come apart. Such forms weren't sought systematically, so other cells may have one that was missed. The relaxed hops of its routes don't pass that form, so its barriers assume equilibrium between the forms, and leaving it may take more. For P in place of Ni, with one Ni vacancy, at the boundary: its route along [1-10] passes a form with an atom on another element's site, and such routes weren't sought systematically. For P in place of Ni, with one Ni vacancy, in the perfect crystal: its lowest form has an atom on another element's site, and might come apart. Such forms weren't sought systematically, so other cells may have one that was missed. In r²SCAN, at the relaxations' settings, it lies 0.52 eV under the lowest relaxed form with none, from which its barriers would be that much lower. Its routes don't pass that form, so its barriers assume equilibrium between the forms, and leaving it may take more. At the boundary a lone Ni vacancy's lowest route passes through antisites in r²SCAN. Those weren't sought systematically beside the guest, so the guest's barrier may be too high, and its values don't compare with that vacancy's.", "r²SCAN": -0.51, "PBEsol": -0.34, "RPBE": -0.42}, {"member": "P in place of Si, with one Si vacancy", "note": "At the boundary a lone Si vacancy's lowest route passes through antisites in r²SCAN. Those weren't sought systematically beside the guest, so the guest's barrier may be too high, and its values don't compare with that vacancy's.", "r²SCAN": 0.51, "PBEsol": 0.81, "RPBE": 0.5}, {"member": "S in place of Ni, with one Ni vacancy", "note": "At the boundary a lone Ni vacancy's lowest route passes through antisites in r²SCAN. Those weren't sought systematically beside the guest, so the guest's barrier may be too high, and its values don't compare with that vacancy's.", "r²SCAN": 0.3, "PBEsol": 0.61, "RPBE": 0.4}, {"member": "S in place of Si, with one Si vacancy", "note": "At the boundary a lone Si vacancy's lowest route passes through antisites in r²SCAN. Those weren't sought systematically beside the guest, so the guest's barrier may be too high, and its values don't compare with that vacancy's.", "r²SCAN": 1.12, "PBEsol": 1.06, "RPBE": 0.99}, {"member": "Cl in place of Ni, with one Ni vacancy", "note": "In the perfect crystal its lowest form is Cl on Si, Si on Ni and an empty site of Ni, which in r²SCAN is 0.01 eV under the lowest listed one with no antisite. For Cl in place of Ni, with one Ni vacancy, at the boundary: its route along [1-10] passes a form with an atom on another element's site, and such routes weren't sought systematically. For Cl in place of Ni, with one Ni vacancy, at the boundary: its highest hop along [1-10] moves 4 atoms at once, by 9.1 Å in all, in a cell only 10.1 Å wide, so its barrier may depend on that width. For Cl in place of Ni, with one Ni vacancy, in the perfect crystal: its lowest form has an atom on another element's site, and might come apart. Such forms weren't sought systematically, so other cells may have one that was missed. The relaxed hops of its routes don't pass that form, so its barriers assume equilibrium between the forms, and leaving it may take more. At the boundary a lone Ni vacancy's lowest route passes through antisites in r²SCAN. Those weren't sought systematically beside the guest, so the guest's barrier may be too high, and its values don't compare with that vacancy's.", "r²SCAN": 0.39, "PBEsol": 0.19, "RPBE": 0.32}, {"member": "Cl in place of Si, with one Si vacancy", "note": "At the boundary a lone Si vacancy's lowest route passes through antisites in r²SCAN. Those weren't sought systematically beside the guest, so the guest's barrier may be too high, and its values don't compare with that vacancy's.", "r²SCAN": 1.5, "PBEsol": 1.56, "RPBE": 1.32}, {"member": "the Ni vacancy", "r²SCAN": -0.35, "PBEsol": -0.21, "RPBE": -0.24}, {"member": "Cu in place of Ni, with one Ni vacancy", "note": "At the boundary a lone Ni vacancy's lowest route passes through antisites in r²SCAN. Those weren't sought systematically beside the guest, so the guest's barrier may be too high, and its values don't compare with that vacancy's.", "r²SCAN": -0.43, "PBEsol": -0.49, "RPBE": -0.44}, {"member": "As in place of Si, with one Si vacancy", "note": "At the boundary a lone Si vacancy's lowest route passes through antisites in r²SCAN. Those weren't sought systematically beside the guest, so the guest's barrier may be too high, and its values don't compare with that vacancy's.", "r²SCAN": 0.8, "PBEsol": 0.68, "RPBE": 0.69}, {"member": "Sb in place of Si, with one Si vacancy", "note": "At the boundary a lone Si vacancy's lowest route passes through antisites in r²SCAN. Those weren't sought systematically beside the guest, so the guest's barrier may be too high, and its values don't compare with that vacancy's.", "r²SCAN": 1.76, "PBEsol": 1.74, "RPBE": 1.58}], "agreement": {"margin": 0.05, "all methods": {"on_each_member's_sign": {"agree": 15, "disagree": 0}, "on_each_pair's_order": {"agree": 94, "disagree": 5, "too_close_to_tell": 6}}, "PBEsol against r²SCAN": {"on_each_member's_sign": {"agree": 15, "disagree": 0}, "on_each_pair's_order": {"agree": 95, "disagree": 5, "too_close_to_tell": 5}, "mean_difference": 0.098, "mean_absolute_difference_as_percent_of_the_mean_size": 21.1, "mean_absolute_difference_in_changes_between_members_as_percent_of_their_mean_size": 24.5}, "RPBE against r²SCAN": {"on_each_member's_sign": {"agree": 15, "disagree": 0}, "on_each_pair's_order": {"agree": 98, "disagree": 1, "too_close_to_tell": 6}, "mean_difference": -0.0453, "mean_absolute_difference_as_percent_of_the_mean_size": 14.5, "mean_absolute_difference_in_changes_between_members_as_percent_of_their_mean_size": 16.9}}}, {"quantity": "activation energy of that mover's dilute flux in the easiest direction less the perfect crystal's, in eV (with the segregation energy counted)", "methods_and_checks": ["r²SCAN forms and saddles in the DFT code, from a learned potential's search, with the other methods as single points on those structures, scaled to their own lattices. They're at 0 K, with one defect in a small periodic cell. Each migration barrier counts from the lowest state in its own cell, so a boundary that binds the mover can have a higher one than the crystal and still carry more. A migration barrier leaves out the cost of forming the defect. Antisites weren't sought beside a guest, while one of the host's own defects stands for any small group that was found with that atom less or more. Too few measurements could be compared to pass or fail our migration barriers in conducting compounds. The mean error of r²SCAN was 1.56 eV for 3 loosely measured activation energies of guests in films of TiN (205% of their size, with all of ours too high). Such measurements disagree widely, and a film may have open gaps between its grains. "], "members": [{"member": "B in place of Si, with one Si vacancy", "note": "At the boundary a lone Si vacancy's lowest route passes through antisites in r²SCAN. Those weren't sought systematically beside the guest, so the guest's barrier may be too high, and its values don't compare with that vacancy's.", "r²SCAN": 0.24, "PBEsol": 0.14, "RPBE": 0.12}, {"member": "C in place of Si, with one Si vacancy", "note": "For C in place of Si, with one Si vacancy, at the boundary: its route along [1-10] passes a form with an atom on another element's site, and such routes weren't sought systematically. At the boundary a lone Si vacancy's lowest route passes through antisites in r²SCAN. Those weren't sought systematically beside the guest, so the guest's barrier may be too high, and its values don't compare with that vacancy's.", "r²SCAN": -0.05, "PBEsol": -0.26, "RPBE": -0.17}, {"member": "Al in place of Ni, with one Ni vacancy", "note": "For Al in place of Ni, with one Ni vacancy, in the perfect crystal: its route in any direction passes a form with an atom on another element's site, and such routes weren't sought systematically. At the boundary a lone Ni vacancy's lowest route passes through antisites in r²SCAN. Those weren't sought systematically beside the guest, so the guest's barrier may be too high, and its values don't compare with that vacancy's.", "r²SCAN": -1.27, "PBEsol": -1.08, "RPBE": -0.92}, {"member": "Al in place of Si, with one Si vacancy", "note": "At the boundary a lone Si vacancy's lowest route passes through antisites in r²SCAN. Those weren't sought systematically beside the guest, so the guest's barrier may be too high, and its values don't compare with that vacancy's.", "r²SCAN": 0.15, "PBEsol": -0.14, "RPBE": 0.0}, {"member": "the Si vacancy", "r²SCAN": 0.36, "PBEsol": 0.15, "RPBE": 0.23}, {"member": "P in place of Ni, with one Ni vacancy", "note": "At the boundary its lowest form is P on Si and an empty site of Ni, which in r²SCAN is 0.03 eV under the lowest listed one with no antisite. In the perfect crystal its lowest form is P on Si, Si on Ni and an empty site of Ni, which in r²SCAN is 0.53 eV under the lowest listed one with no antisite. For P in place of Ni, with one Ni vacancy, at the boundary: its lowest form has an atom on another element's site, and might come apart. Such forms weren't sought systematically, so other cells may have one that was missed. The relaxed hops of its routes don't pass that form, so its barriers assume equilibrium between the forms, and leaving it may take more. For P in place of Ni, with one Ni vacancy, at the boundary: its route along [1-10] passes a form with an atom on another element's site, and such routes weren't sought systematically. For P in place of Ni, with one Ni vacancy, in the perfect crystal: its lowest form has an atom on another element's site, and might come apart. Such forms weren't sought systematically, so other cells may have one that was missed. In r²SCAN, at the relaxations' settings, it lies 0.52 eV under the lowest relaxed form with none, from which its barriers would be that much lower. Its routes don't pass that form, so its barriers assume equilibrium between the forms, and leaving it may take more. At the boundary a lone Ni vacancy's lowest route passes through antisites in r²SCAN. Those weren't sought systematically beside the guest, so the guest's barrier may be too high, and its values don't compare with that vacancy's.", "r²SCAN": -1.75, "PBEsol": -1.69, "RPBE": -1.54}, {"member": "P in place of Si, with one Si vacancy", "note": "At the boundary a lone Si vacancy's lowest route passes through antisites in r²SCAN. Those weren't sought systematically beside the guest, so the guest's barrier may be too high, and its values don't compare with that vacancy's.", "r²SCAN": 0.08, "PBEsol": 0.05, "RPBE": 0.07}, {"member": "S in place of Ni, with one Ni vacancy", "note": "At the boundary a lone Ni vacancy's lowest route passes through antisites in r²SCAN. Those weren't sought systematically beside the guest, so the guest's barrier may be too high, and its values don't compare with that vacancy's.", "r²SCAN": -0.92, "PBEsol": -0.76, "RPBE": -0.69}, {"member": "S in place of Si, with one Si vacancy", "note": "At the boundary a lone Si vacancy's lowest route passes through antisites in r²SCAN. Those weren't sought systematically beside the guest, so the guest's barrier may be too high, and its values don't compare with that vacancy's.", "r²SCAN": -0.03, "PBEsol": -0.09, "RPBE": -0.04}, {"member": "Cl in place of Ni, with one Ni vacancy", "note": "In the perfect crystal its lowest form is Cl on Si, Si on Ni and an empty site of Ni, which in r²SCAN is 0.01 eV under the lowest listed one with no antisite. For Cl in place of Ni, with one Ni vacancy, at the boundary: its route along [1-10] passes a form with an atom on another element's site, and such routes weren't sought systematically. For Cl in place of Ni, with one Ni vacancy, at the boundary: its highest hop along [1-10] moves 4 atoms at once, by 9.1 Å in all, in a cell only 10.1 Å wide, so its barrier may depend on that width. For Cl in place of Ni, with one Ni vacancy, in the perfect crystal: its lowest form has an atom on another element's site, and might come apart. Such forms weren't sought systematically, so other cells may have one that was missed. The relaxed hops of its routes don't pass that form, so its barriers assume equilibrium between the forms, and leaving it may take more. At the boundary a lone Ni vacancy's lowest route passes through antisites in r²SCAN. Those weren't sought systematically beside the guest, so the guest's barrier may be too high, and its values don't compare with that vacancy's.", "r²SCAN": -1.35, "PBEsol": -1.4, "RPBE": -1.19}, {"member": "Cl in place of Si, with one Si vacancy", "note": "At the boundary a lone Si vacancy's lowest route passes through antisites in r²SCAN. Those weren't sought systematically beside the guest, so the guest's barrier may be too high, and its values don't compare with that vacancy's.", "r²SCAN": -0.24, "PBEsol": -0.12, "RPBE": -0.21}, {"member": "the Ni vacancy", "r²SCAN": -0.67, "PBEsol": -0.57, "RPBE": -0.54}, {"member": "Cu in place of Ni, with one Ni vacancy", "note": "At the boundary a lone Ni vacancy's lowest route passes through antisites in r²SCAN. Those weren't sought systematically beside the guest, so the guest's barrier may be too high, and its values don't compare with that vacancy's.", "r²SCAN": -1.2, "PBEsol": -1.27, "RPBE": -1.12}, {"member": "As in place of Si, with one Si vacancy", "note": "At the boundary a lone Si vacancy's lowest route passes through antisites in r²SCAN. Those weren't sought systematically beside the guest, so the guest's barrier may be too high, and its values don't compare with that vacancy's.", "r²SCAN": 0.16, "PBEsol": -0.28, "RPBE": -0.01}, {"member": "Sb in place of Si, with one Si vacancy", "note": "At the boundary a lone Si vacancy's lowest route passes through antisites in r²SCAN. Those weren't sought systematically beside the guest, so the guest's barrier may be too high, and its values don't compare with that vacancy's.", "r²SCAN": 0.04, "PBEsol": -0.25, "RPBE": -0.06}], "agreement": {"margin": 0.05, "all methods": {"on_each_member's_sign": {"agree": 9, "disagree": 2, "too_close_to_tell": 4}, "on_each_pair's_order": {"agree": 86, "disagree": 8, "too_close_to_tell": 11}}, "PBEsol against r²SCAN": {"on_each_member's_sign": {"agree": 9, "disagree": 2, "too_close_to_tell": 4}, "on_each_pair's_order": {"agree": 87, "disagree": 8, "too_close_to_tell": 10}, "mean_difference": -0.0747, "mean_absolute_difference_as_percent_of_the_mean_size": 28.0, "mean_absolute_difference_in_changes_between_members_as_percent_of_their_mean_size": 27.4}, "RPBE against r²SCAN": {"on_each_member's_sign": {"agree": 10, "disagree": 0, "too_close_to_tell": 5}, "on_each_pair's_order": {"agree": 93, "disagree": 3, "too_close_to_tell": 9}, "mean_difference": 0.0253, "mean_absolute_difference_as_percent_of_the_mean_size": 23.5, "mean_absolute_difference_in_changes_between_members_as_percent_of_their_mean_size": 23.8}}}]}